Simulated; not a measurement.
{"material": "F-43m ZnSe(110) on P-4m2 InGaAs₂(112) [zincblende (110)]", "family": "junctions of semiconductors and insulators", "design": {"substrate": "InGaAs2", "film": "ZnSe", "fit": 1}, "method": "One abrupt interface between two stoichiometric slabs in vacuum, at 0 K, with the film strained to the substrate. Indices are on the axes of each space group's standard setting. Each crystal was relaxed beforehand in r²SCAN+rVV10 in VASP. The learned potential PET-MAD ranked its faces and endings, and with D3 chose the arrangement, and but for magnetic metals and some other magnets set the film's thinning and inner displacements and each slab's far face, which DFT holds as they are. r²SCAN+rVV10 in our DFT code (PAW, 480 eV, dipole correction) relaxed up to 6 Å on each side of the interface, and the same atoms of each slab alone, for up to three pairs of endings. The values are those of the pair with the highest work of separation less the cost of its two cuts, which is the potential's less what the bare slabs gain in DFT. Band edges are those of the unstrained bulk crystals in HSE06, plus any spin–orbit shift from r²SCAN in VASP, lined up by the atoms' potentials in each slab's middle, and followed to the interface along any field there.", "check_against_measurements": {"summary": "The valence offsets were compared with published measurements on 103 pairs, whatever face was measured, and the conduction offsets on 40, many of them derived from measured gaps. They were 0.91 and 0.93 eV off (root mean square). Half of the valence offsets were within 0.38 eV, but 19 missed by over 1 eV, and the worst by 3.9 eV. Sorted afterwards, those with a face that is said to be made neutral by a partly filled plane, or with a warning of a field, did no better than predicting no change, and those with a gap of over 6 eV were about 1.2 eV off. The work and the dipole are unchecked. About a fifth of the library was added after this comparison: most of its magnets, ordered alloys and semimetals, every crystal of over 24 atoms, and those with Pr, Nd or a noble gas.", "properties": {"valence offset": {"bar": "missed, with a mean error in a change of 0.92 eV, against a bar of 0.35 and 1.76 for predicting no change", "least_change_taken_as_resolved": "0.95 eV"}, "conduction offset": {"bar": "missed, with a mean error in a change of 0.70 eV, against a bar of 0.35 and 1.42 for predicting no change", "least_change_taken_as_resolved": "0.95 eV"}}}, "known_limit": "Our DFT code often warns that a k-mesh, which is shifted off Γ, lacks the crystal's symmetry. For 107 bulk crystals with that warning, the HSE06 gaps were within 0.1 eV of VASP's. Its effect on the slabs is untested.", "warnings": ["InGaAs₂ is a small ordered cell, which stands for a crystal whose mixed atoms are usually disordered. Its gap and band edges may differ from a random one's by a few tenths of an eV.", "Nothing tests how far the two crystals would react in time, or whether this interface could be grown. Other faces, endings or oxygen contents can give very different values."], "substrate": {"formula": "InGaAs2", "space_group": "P-4m2", "lattice_lengths_A": [4.129, 4.129, 5.929], "face": "(112)", "cells_in_the_ending": 1, "outer_planes_before_relaxing": "InGaAs₂, InGaAs₂ at 2.2 Å", "on_the_relaxed_bare_face": "each element's outermost atom lies at a depth of 0.0 Å for As, 0.7 Å for In and 0.8 Å for Ga", "hse06_gap_eV": 0.56, "r2scan_rvv10_gap_without_spin_orbit_coupling_eV": 0.33, "spin_orbit_coupling_included": true, "bare_ionisation_energy_eV": 5.05, "bare_electron_affinity_eV": 4.49}, "film": {"formula": "ZnSe", "space_group": "F-43m", "lattice_lengths_A": [5.645, 5.645, 5.645], "face": "(110)", "cells_in_the_ending": 1, "outer_planes_before_relaxing": "ZnSe, ZnSe at 2.0 Å", "on_the_relaxed_bare_face": "each element's outermost atom lies at a depth of 0.0 Å for Se and 0.6 Å for Zn", "note": "The lattice lengths are the unstrained crystal's, and the bare levels the strained film's.", "hse06_gap_eV": 2.34, "r2scan_rvv10_gap_without_spin_orbit_coupling_eV": 1.87, "spin_orbit_coupling_included": true, "bare_ionisation_energy_eV": 6.16, "bare_electron_affinity_eV": 3.82}, "fit": "2 cells of ZnSe(110) on 1 of InGaAs₂(112), with [001] along [1-10], in 48.6 Å² and 84 atoms; the film is strained by +4.2% and +3.4% in the plane and −2.2% along its normal", "values": {"valence_offset_eV": -0.96, "conduction_offset_eV": 0.82, "work_of_separation_J_per_m2": 1.24, "shortest_distance_across_A": 2.42, "interface_dipole_eV": 0.15, "alignment": "straddling (type I), with the lower conduction edge in InGaAs₂ and the higher valence edge in InGaAs₂"}, "standard_errors": {}, "definitions": {"valence_offset_eV": "The film's valence edge less the substrate's.", "conduction_offset_eV": "The film's conduction edge less the substrate's.", "work_of_separation_J_per_m2": "The energy to part the interface into two relaxed slabs, with the film still strained.", "shortest_distance_across_A": "The shortest distance between an atom of the substrate and one of the film.", "interface_dipole_eV": "How far joining raises the film's levels against the substrate's, from where a common vacuum level puts them."}, "search": ["the learned potential PET-MAD, with D3's dispersion, relaxed 32 placings, and has a work of separation of 1.21 J/m² for this one", "InGaAs₂ ends, before relaxing and in one cell of its face, in InGaAs₂, InGaAs₂ at 2.2 Å", "ZnSe ends, before relaxing and in one cell of its face, in ZnSe, ZnSe at 2.0 Å", "InGaAs₂'s indices are on its ordered cell's axes, and its (112) is the (110) face of its parent zincblende"], "other_endings": [], "bonding": "shortest distance across 2.42 Å (Zn–As, the film's atom first); contacts within 1.17 times their covalent radii and 0.7 Å of both atoms' shortest: Zn–As 4.1 per nm² at 2.42–2.43 Å, Se–Ga 2.1 per nm² at 2.52 Å, Se–In 2.1 per nm² at 2.66 Å", "structure": {"cell_A": [[5.839, 0.0, 0.0], [0.0, 8.321, 0.0], [0.0, 0.0, 53.76]], "symbols": "As In Ga As As In Ga As As In Ga As As In Ga As As In Ga As As In Ga As As In Ga As As In Ga As As In Ga As As In Ga As As In Ga As Zn Se Zn Se Zn Se Zn Se Zn Se Zn Se Zn Se Zn Se Zn Se Zn Se Zn Se Zn Se Zn Se Zn Se Zn Se Zn Se Zn Se Zn Se Zn Se Zn Se", "substrate_atoms": 44, "positions_from_the_learned_potential_A": [[4.31, 1.68, 6.5], [5.43, 3.92, 7.24], [5.42, 8.0, 7.31], [4.08, 6.08, 6.66], [1.47, 7.96, 8.84], [2.94, 1.8, 8.78], [2.93, 5.97, 8.85], [1.48, 3.97, 9.01], [4.37, 5.92, 10.89], [5.82, 8.09, 11.01], [5.82, 3.9, 11.01], [4.33, 1.92, 11.03], [1.46, 3.85, 12.98], [2.92, 6.02, 13.07], [2.92, 1.86, 13.07], [1.46, 8.18, 13.15], [4.38, 1.8, 15.06], [5.84, 3.97, 15.15], [-0.0, 8.13, 15.15], [4.38, 6.13, 15.23], [1.46, 8.08, 17.14], [2.92, 1.92, 17.23], [2.92, 6.08, 17.23], [1.46, 4.09, 17.31], [4.38, 6.03, 19.22], [-0.0, 8.19, 19.31], [5.84, 4.03, 19.31], [4.38, 2.04, 19.39], [1.46, 3.98, 21.3], [2.92, 6.15, 21.39], [2.92, 1.98, 21.39], [1.46, 8.31, 21.47], [4.37, 1.93, 23.38], [5.84, 4.09, 23.47], [5.84, 8.25, 23.46], [4.38, 6.25, 23.54], [1.46, 8.19, 25.45], [2.93, 2.04, 25.55], [2.92, 6.2, 25.54], [1.46, 4.21, 25.62], [4.26, 6.13, 27.61], [5.76, 8.26, 27.55], [5.75, 4.17, 27.54], [4.39, 2.14, 27.69], [5.31, 8.31, 46.67], [4.23, 2.07, 47.26], [2.81, 6.23, 45.28], [1.41, 8.31, 45.22], [5.73, 8.3, 43.25], [4.31, 6.22, 43.28], [2.82, 6.22, 41.32], [1.41, 8.3, 41.32], [5.74, 8.3, 39.37], [4.33, 6.22, 39.37], [2.82, 6.22, 37.42], [1.41, 8.3, 37.41], [5.74, 8.3, 35.46], [4.33, 6.22, 35.46], [2.82, 6.22, 33.52], [1.41, 8.3, 33.52], [5.73, 8.3, 31.58], [4.33, 6.22, 31.56], [2.86, 6.18, 29.58], [1.5, 8.3, 29.69], [5.31, 4.15, 46.67], [4.23, 6.23, 47.26], [2.81, 2.07, 45.28], [1.41, 4.15, 45.22], [5.73, 4.14, 43.25], [4.31, 2.06, 43.28], [2.82, 2.06, 41.32], [1.41, 4.14, 41.32], [5.74, 4.14, 39.37], [4.33, 2.06, 39.37], [2.82, 2.06, 37.42], [1.41, 4.14, 37.41], [5.74, 4.14, 35.46], [4.33, 2.06, 35.46], [2.81, 2.06, 33.53], [1.41, 4.14, 33.51], [5.71, 4.14, 31.58], [4.32, 2.06, 31.58], [2.88, 2.1, 29.58], [1.37, 4.15, 29.6]], "relaxed_positions_A": [[4.31, 1.68, 6.5], [5.43, 3.92, 7.24], [5.42, 8.0, 7.31], [4.08, 6.08, 6.66], [1.47, 7.96, 8.84], [2.94, 1.8, 8.78], [2.93, 5.97, 8.85], [1.48, 3.97, 9.01], [4.37, 5.92, 10.89], [5.82, 8.09, 11.01], [5.82, 3.9, 11.01], [4.33, 1.92, 11.03], [1.46, 3.85, 12.98], [2.92, 6.02, 13.07], [2.92, 1.86, 13.07], [1.46, 8.18, 13.15], [4.38, 1.8, 15.06], [5.84, 3.97, 15.15], [0.0, 8.13, 15.15], [4.38, 6.13, 15.23], [1.46, 8.08, 17.14], [2.92, 1.92, 17.23], [2.92, 6.08, 17.23], [1.46, 4.09, 17.31], [4.38, 6.03, 19.22], [0.0, 8.19, 19.31], [5.84, 4.03, 19.31], [4.38, 2.04, 19.39], [1.46, 3.98, 21.3], [2.92, 6.15, 21.39], [2.92, 1.98, 21.39], [1.46, 8.31, 21.47], [4.37, 1.92, 23.38], [5.83, 4.08, 23.46], [5.84, 8.25, 23.46], [4.38, 6.25, 23.55], [1.46, 8.18, 25.46], [2.93, 2.03, 25.56], [2.93, 6.2, 25.54], [1.47, 4.21, 25.62], [4.26, 6.12, 27.61], [5.76, 8.25, 27.56], [5.77, 4.17, 27.54], [4.4, 2.15, 27.7], [5.32, 8.31, 46.67], [4.24, 2.07, 47.26], [2.82, 6.23, 45.28], [1.41, 8.31, 45.22], [5.73, 8.31, 43.25], [4.32, 6.23, 43.28], [2.82, 6.22, 41.32], [1.41, 8.3, 41.32], [5.74, 8.3, 39.37], [4.33, 6.22, 39.37], [2.82, 6.22, 37.41], [1.41, 8.3, 37.41], [5.74, 8.3, 35.46], [4.33, 6.22, 35.46], [2.82, 6.22, 33.51], [1.41, 8.3, 33.52], [5.73, 8.3, 31.58], [4.33, 6.22, 31.57], [2.85, 6.18, 29.59], [1.51, 8.3, 29.7], [5.32, 4.15, 46.67], [4.24, 6.23, 47.26], [2.82, 2.07, 45.28], [1.41, 4.15, 45.22], [5.73, 4.15, 43.25], [4.32, 2.06, 43.28], [2.82, 2.06, 41.32], [1.41, 4.14, 41.32], [5.74, 4.14, 39.37], [4.33, 2.06, 39.37], [2.82, 2.06, 37.41], [1.41, 4.14, 37.41], [5.74, 4.14, 35.46], [4.33, 2.06, 35.46], [2.81, 2.06, 33.53], [1.41, 4.14, 33.51], [5.71, 4.14, 31.58], [4.33, 2.06, 31.59], [2.87, 2.11, 29.58], [1.37, 4.15, 29.61]], "largest_force_eV_per_A": 0.01}, "run_times": ["structure search with the learned potential PET-MAD and D3 (84 atoms): 162 s on 16 vCPUs (AMD EPYC).", "r²SCAN+rVV10 potentials and edges of a bulk crystal in our DFT code, 2 runs (2 to 4 atoms): 5 to 6 s each on 16 vCPUs (AMD EPYC, Intel Xeon).", "HSE06 band edges of a bulk crystal in our DFT code, 2 runs (2 to 4 atoms): 6 to 7 s each on 16 vCPUs (AMD EPYC).", "r²SCAN+rVV10 relaxation of a slab in our DFT code, 3 runs (40 to 84 atoms): 33 to 158 s each on 16 vCPUs (AMD EPYC, Intel Xeon).", "r²SCAN+rVV10 single point of a slab in our DFT code, 3 runs (40 to 84 atoms): 37 to 133 s each on 16 vCPUs (AMD EPYC, Intel Xeon)."]}